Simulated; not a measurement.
{"material": "Pm-3m Fe₄N(100) on Pnma Sb₂S₃(100)", "family": "metals on semiconductors and insulators", "design": {"substrate": "Sb2S3", "film": "Fe4N", "fit": 1}, "method": "One abrupt interface between two stoichiometric slabs in vacuum, at 0 K, with the film strained to the substrate. Indices are on the axes of each space group's standard setting. Each crystal was relaxed beforehand in r²SCAN+rVV10 in VASP. The learned potential PET-MAD ranked its faces and endings, and with D3 chose the arrangement, and but for magnetic metals and some other magnets set the film's thinning and inner displacements and each slab's far face, which DFT holds as they are. r²SCAN+rVV10 in our DFT code (PAW, 480 eV, dipole correction) relaxed up to 6 Å on each side of the interface, and the same atoms of each slab alone, for up to three pairs of endings. The values are those of the pair with the highest work of separation less the cost of its two cuts, which is the potential's less what the bare slabs gain in DFT. Band edges are those of the unstrained bulk crystals in HSE06, plus any spin–orbit shift from r²SCAN in VASP, lined up by the atoms' potentials in each slab's middle, and followed to the interface along any field there.", "check_against_measurements": {"summary": "The barriers were compared with published measurements on 249 pairs, whatever face was measured and with a pair's two barriers related by its measured gap, and were 0.45 eV off for electrons and 0.53 for holes (root mean square), with the largest misses on wide gaps. Their differences between two substrates under one metal beat predicting none, though for electrons only narrowly without the gaps of over 5 eV, but those between two metals on one substrate didn't: they were 0.44 eV off against 0.38, though 70% of those measured at 0.2 eV or more had the right sign. The works were compared with those of 62 pairs, mostly from liquid drops on ceramics or glass and then raised by 28% (the median by which the solid metals' calculated surface energies exceed their liquids' measured surface tensions), and were 0.76 J/m² too high on average, most of all on nitrides, SiC and diamond, and their differences were worse than predicting none (1.04 against 0.54 J/m²). The dipole is unchecked. Where two metals' barriers were calculated to differ by 0.65 eV or more, the measured difference was typically a third of that, so a ranking of metals is the calculation's, and may not hold in real contacts. The 25 electron barriers that were calculated at 0.6 eV or less, with 1.5 eV or more for holes, were 0.5 eV too low on average. About a fifth of the library was added after this comparison: most of its magnets, ordered alloys and semimetals, every crystal of over 24 atoms, and those with Pr, Nd or a noble gas. Eleven electron barriers with those metals, seven of them Cr's, were then 0.77 eV off, or 0.43 without Cr on BN, which was 2.2 eV too low. Three more were stopped unfinished.", "properties": {"electron barrier": {"bar": "missed, with an error in a change of substrate of 0.63 eV, against a bar of 0.40 and 1.31 for predicting no change", "least_change_taken_as_resolved": "0.65 eV"}, "hole barrier": {"bar": "missed, with an error in a change of substrate of 0.80 eV, against a bar of 0.40 and 1.71 for predicting no change", "least_change_taken_as_resolved": "0.8 eV"}}, "failed": {"a barrier's change between two metals on one substrate": "an error of 0.44 eV, against a bar of 0.40 and 0.38 for predicting no change", "work of separation": "an error in a change of 1.04 J/m², against a bar of 0.45 and 0.54 for predicting no change"}}, "known_limit": "Against measurements of liquid metals on crystals with a gap, this method's works of separation did worse than predicting no change. They are those of ideal, clean faces, and can be many times the measured ones, above all on diamond, SiC and nitrides.", "warnings": ["r²SCAN often makes a magnetic metal's moments too large, as it may Fe₄N's.", "Nothing tests whether the two crystals would react, or whether this interface could be grown. Other faces, endings or oxygen contents can give very different values."], "caution": "Some of these results are doubtful; see the notes after them.", "substrate": {"formula": "Sb2S3", "space_group": "Pnma", "lattice_lengths_A": [11.443, 3.839, 11.22], "face": "(100)", "cells_in_the_ending": 1, "outer_planes_before_relaxing": "S, SbS at 0.8 Å, SbS at 1.9 Å, SbS at 2.8 Å", "hse06_gap_eV": 1.78, "r2scan_rvv10_gap_without_spin_orbit_coupling_eV": 1.47, "spin_orbit_coupling_included": true, "bare_ionisation_energy_eV": 5.78, "bare_electron_affinity_eV": 4.0}, "film": {"formula": "Fe4N", "space_group": "Pm-3m", "lattice_lengths_A": [3.789, 3.789, 3.789], "face": "(100)", "cells_in_the_ending": 1, "outer_planes_before_relaxing": "Fe₂, Fe₂N at 1.9 Å", "note": "The lattice lengths are the unstrained crystal's, and the bare levels the strained film's.", "bare_work_function_eV": 4.22}, "fit": "3 cells of Fe₄N(100) on 1 of Sb₂S₃(100), with [010] along [010], in 43.1 Å² and 100 atoms; the film is strained by +1.3% and −1.3% in the plane and +0.0% along its normal", "values": {"electron_barrier_eV": 0.14, "hole_barrier_eV": 1.64, "work_of_separation_J_per_m2": 2.44, "shortest_distance_across_A": 2.22, "interface_dipole_eV": 0.08}, "standard_errors": {"electron_barrier_eV": 0.2, "hole_barrier_eV": 0.2, "interface_dipole_eV": 0.2}, "definitions": {"electron_barrier_eV": "The substrate's conduction edge less the Fermi level.", "hole_barrier_eV": "The Fermi level less the substrate's valence edge.", "work_of_separation_J_per_m2": "The energy to part the interface into two relaxed slabs, with the film still strained.", "shortest_distance_across_A": "The shortest distance between an atom of the substrate and one of the film.", "interface_dipole_eV": "How far joining raises the film's levels against the substrate's, from where a common vacuum level puts them.", "standard_errors": "Rough allowances for tied endings, a field in a slab, charge in r²SCAN's bands or a semimetal's gap on the k-mesh. They aren't statistical, and leave out the method's own error."}, "search": ["the learned potential PET-MAD, with D3's dispersion, relaxed 32 placings of 2 pairs of endings, and has a work of separation of 4.21 J/m² for this one", "Sb₂S₃ ends, before relaxing and in one cell of its face, in S, SbS at 0.8 Å, SbS at 1.9 Å, SbS at 2.8 Å", "Fe₄N ends, before relaxing and in one cell of its face, in Fe₂, Fe₂N at 1.9 Å", "the potential has no spin, and was given Cr in place of Fe", "in the search, magnetic Fe₄N kept its bulk's structure throughout"], "other_endings": [], "bonding": "shortest distance across 2.22 Å (Fe–S, the film's atom first); contacts within 1.17 times their covalent radii and 0.7 Å of both atoms' shortest: Fe–S 25.5 per nm² at 2.22–2.50 Å, Fe–Sb 9.3 per nm² at 2.58–2.92 Å", "magnetism": ["bulk Fe₄N is ferromagnetic, with 2.7 to 3.1 µB on Fe and 10.9 µB for each formula unit, which came lowest from 6 collinear starts in VASP's r²SCAN before it was relaxed, by 132 meV for each magnetic atom; longer and non-collinear orders weren't tried, and the real crystal's may differ", "in our DFT code's spheres, which differ from VASP's, its magnetic atoms nearest the interface have 2.4 to 3.1 µB on Fe, against 3.1 µB on Fe at the bare face; inside the slab they have 2.5 to 3.1 µB on Fe", "with spins started as in the bulk, the joined cell has 132.0 µB, and its parts 135.6"], "moments_of_the_structures_atoms_bohr_magnetons": [0.0, 0.0, 0.0, 0.0, 0.0, 0.0, -0.0, -0.0, 0.0, -0.0, 0.0, 0.0, 0.0, 0.0, 0.0, 0.0, 0.0, 0.0, 0.0, -0.0, -0.0, 0.0, -0.0, -0.0, 0.0, -0.0, 0.0, 0.0, -0.0, -0.0, 0.0, 0.0, -0.0, 0.02, -0.15, -0.02, 0.01, 0.08, 0.01, 0.09, 2.74, 2.69, 0.06, 3.08, 2.53, 2.55, 2.46, 0.08, 3.11, 2.51, 2.54, 2.46, 0.07, 3.12, 2.52, 2.42, 2.41, 0.05, 3.03, 2.41, 2.73, 2.69, 0.06, 3.08, 2.52, 2.55, 2.46, 0.08, 3.12, 2.52, 2.55, 2.47, 0.07, 3.1, 2.52, 2.48, 2.39, 0.08, 2.78, 2.9, 2.73, 2.69, 0.06, 3.08, 2.53, 2.55, 2.46, 0.08, 3.11, 2.51, 2.56, 2.47, 0.07, 3.11, 2.43, 2.55, 2.41, 0.07, 3.1, 2.6], "structure": {"cell_A": [[3.839, 0.0, 0.0], [0.0, 11.22, 0.0], [0.0, 0.0, 50.4]], "symbols": "S Sb S S Sb Sb S S Sb S S Sb S S Sb Sb S S Sb S S Sb S S Sb Sb S S Sb S S Sb S S Sb Sb S S Sb S Fe Fe N Fe Fe Fe Fe N Fe Fe Fe Fe N Fe Fe Fe Fe N Fe Fe Fe Fe N Fe Fe Fe Fe N Fe Fe Fe Fe N Fe Fe Fe Fe N Fe Fe Fe Fe N Fe Fe Fe Fe N Fe Fe Fe Fe N Fe Fe Fe Fe N Fe Fe", "substrate_atoms": 40, "positions_from_the_learned_potential_A": [[0.95, 2.08, 7.09], [2.87, 0.43, 7.78], [2.87, 4.95, 7.83], [0.96, 9.77, 8.9], [0.95, 3.83, 9.01], [2.87, 7.6, 9.76], [2.87, 1.31, 10.05], [0.95, 6.25, 10.8], [0.95, 10.8, 11.14], [2.87, 9.02, 11.81], [0.96, 3.47, 12.82], [2.88, 5.22, 13.47], [2.88, 0.68, 13.74], [0.96, 6.98, 14.59], [0.96, 1.95, 14.83], [2.88, 9.27, 15.49], [2.88, 4.24, 15.73], [0.96, 10.54, 16.58], [0.96, 6.0, 16.86], [2.88, 7.75, 17.51], [0.96, 2.14, 18.54], [2.88, 0.39, 19.19], [2.88, 4.93, 19.46], [0.96, 9.85, 20.31], [0.96, 3.66, 20.56], [2.88, 7.56, 21.21], [2.88, 1.37, 21.46], [0.96, 6.29, 22.31], [0.96, 10.83, 22.58], [2.88, 9.08, 23.23], [0.96, 2.8, 24.95], [2.88, 4.16, 24.05], [2.87, 10.52, 26.21], [2.87, 5.89, 25.75], [0.94, 1.08, 28.08], [0.94, 8.89, 26.1], [2.86, 3.34, 28.83], [0.94, 9.13, 28.76], [0.95, 5.2, 27.74], [2.87, 7.02, 28.83], [0.95, 1.46, 43.31], [2.87, 3.33, 43.31], [2.87, 1.46, 43.31], [0.95, 3.33, 41.42], [2.87, 1.46, 41.42], [0.95, 1.46, 39.52], [2.87, 3.33, 39.52], [2.87, 1.46, 39.52], [0.95, 3.33, 37.63], [2.87, 1.46, 37.63], [0.95, 1.46, 35.73], [2.87, 3.33, 35.73], [2.87, 1.46, 35.73], [0.95, 3.33, 33.84], [2.87, 1.46, 33.84], [0.95, 1.46, 31.95], [2.87, 3.33, 31.95], [2.87, 1.46, 31.95], [0.95, 3.33, 30.05], [2.87, 1.46, 30.05], [0.95, 8.94, 43.31], [2.87, 10.81, 43.31], [2.87, 8.94, 43.31], [0.95, 10.81, 41.42], [2.87, 8.94, 41.42], [0.95, 8.94, 39.52], [2.87, 10.81, 39.52], [2.87, 8.94, 39.52], [0.95, 10.81, 37.63], [2.87, 8.94, 37.63], [0.95, 8.94, 35.73], [2.87, 10.81, 35.73], [2.87, 8.94, 35.73], [0.95, 10.81, 33.84], [2.87, 8.94, 33.84], [0.95, 8.94, 31.95], [2.87, 10.81, 31.95], [2.87, 8.94, 31.95], [0.95, 10.81, 30.05], [2.87, 8.94, 30.05], [0.95, 5.2, 43.31], [2.87, 7.07, 43.31], [2.87, 5.2, 43.31], [0.95, 7.07, 41.42], [2.87, 5.2, 41.42], [0.95, 5.2, 39.52], [2.87, 7.07, 39.52], [2.87, 5.2, 39.52], [0.95, 7.07, 37.63], [2.87, 5.2, 37.63], [0.95, 5.2, 35.73], [2.87, 7.07, 35.73], [2.87, 5.2, 35.73], [0.95, 7.07, 33.84], [2.87, 5.2, 33.84], [0.95, 5.2, 31.95], [2.87, 7.07, 31.95], [2.87, 5.2, 31.95], [0.95, 7.07, 30.05], [2.87, 5.2, 30.05]], "relaxed_positions_A": [[0.95, 2.08, 7.09], [2.87, 0.43, 7.78], [2.87, 4.95, 7.83], [0.96, 9.77, 8.9], [0.95, 3.83, 9.01], [2.87, 7.6, 9.76], [2.87, 1.31, 10.05], [0.95, 6.25, 10.8], [0.95, 10.8, 11.14], [2.87, 9.02, 11.81], [0.96, 3.47, 12.82], [2.88, 5.22, 13.47], [2.88, 0.68, 13.74], [0.96, 6.98, 14.59], [0.96, 1.95, 14.83], [2.88, 9.27, 15.49], [2.88, 4.24, 15.73], [0.96, 10.54, 16.58], [0.96, 6.0, 16.86], [2.88, 7.75, 17.51], [0.96, 2.14, 18.54], [2.88, 0.39, 19.19], [2.88, 4.93, 19.46], [0.96, 9.85, 20.31], [0.96, 3.66, 20.56], [2.88, 7.56, 21.21], [2.88, 1.37, 21.46], [0.96, 6.29, 22.31], [0.96, 10.83, 22.58], [2.88, 9.08, 23.23], [0.96, 2.87, 25.06], [2.88, 4.03, 23.94], [2.88, 10.91, 26.21], [2.88, 6.15, 25.29], [0.96, 1.21, 28.37], [0.96, 9.23, 26.21], [2.88, 3.47, 28.81], [0.96, 9.48, 28.84], [0.96, 6.06, 27.08], [2.88, 6.79, 29.13], [0.96, 1.45, 43.64], [2.88, 3.32, 43.64], [2.88, 1.45, 43.64], [0.96, 3.32, 41.74], [2.88, 1.45, 41.74], [0.96, 1.45, 39.85], [2.88, 3.32, 39.85], [2.88, 1.45, 39.85], [0.96, 3.32, 37.95], [2.88, 1.45, 37.95], [0.96, 1.45, 36.06], [2.88, 3.32, 36.06], [2.88, 1.45, 36.06], [0.96, 3.27, 34.19], [2.88, 1.38, 34.14], [0.96, 1.54, 32.22], [2.88, 3.34, 32.4], [2.88, 1.49, 32.24], [0.96, 3.29, 30.41], [2.88, 1.65, 30.28], [0.96, 8.93, 43.64], [2.88, 10.8, 43.64], [2.88, 8.93, 43.64], [0.96, 10.8, 41.74], [2.88, 8.93, 41.74], [0.96, 8.93, 39.85], [2.88, 10.8, 39.85], [2.88, 8.93, 39.85], [0.96, 10.8, 37.95], [2.88, 8.93, 37.95], [0.96, 8.93, 36.06], [2.88, 10.8, 36.06], [2.88, 8.93, 36.06], [0.96, 10.83, 34.11], [2.88, 9.05, 34.16], [0.96, 9.02, 32.26], [2.88, 10.86, 32.11], [2.88, 9.0, 32.23], [0.96, 11.0, 30.52], [2.88, 8.95, 30.22], [0.96, 5.19, 43.64], [2.88, 7.06, 43.64], [2.88, 5.19, 43.64], [0.96, 7.06, 41.74], [2.88, 5.19, 41.74], [0.96, 5.19, 39.85], [2.88, 7.06, 39.85], [2.88, 5.19, 39.85], [0.96, 7.06, 37.95], [2.88, 5.19, 37.95], [0.96, 5.19, 36.06], [2.88, 7.06, 36.06], [2.88, 5.19, 36.06], [0.96, 7.13, 34.15], [2.88, 5.2, 34.2], [0.96, 5.19, 32.32], [2.88, 7.12, 32.38], [2.88, 5.23, 32.35], [0.96, 7.09, 30.62], [2.88, 4.95, 30.47]], "largest_force_eV_per_A": 0.047}, "notes_on_the_results": {"warnings": ["The Fermi level has reached r²SCAN's own conduction band, whose carriers hold it back, so the barriers are less sure. The edges are read just behind the relaxed atoms.", "The joined cell has rearranged, moving an atom of S in Sb₂S₃ by 2.2 Å, and another search could end elsewhere."]}, "run_times": ["structure search with the learned potential PET-MAD and D3 (100 atoms): 276 s on 16 vCPUs (AMD EPYC).", "r²SCAN+rVV10 potentials and edges of a bulk crystal in our DFT code (20 atoms): 6 s on 16 vCPUs (AMD EPYC).", "HSE06 band edges of a bulk crystal in our DFT code (20 atoms): 18 s on 16 vCPUs (AMD EPYC).", "r²SCAN+rVV10 relaxation of a slab in our DFT code, 4 runs (40 to 100 atoms): 30 to 2,517 s each on 16 vCPUs (AMD EPYC, Intel Xeon).", "r²SCAN+rVV10 single point of a slab in our DFT code (100 atoms): 716 s on 60 vCPUs (AMD EPYC).", "r²SCAN+rVV10 single point of a slab in our DFT code, 2 runs (40 to 60 atoms): 50 to 186 s each on 16 vCPUs (AMD EPYC, Intel Xeon)."]}